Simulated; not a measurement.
{"material": "I4/mcm Pt₃Ge(211) on Fm-3m MgO(100)", "family": "metals on semiconductors and insulators", "design": {"substrate": "MgO", "film": "Pt3Ge", "fit": 1}, "method": "One abrupt interface between two stoichiometric slabs in vacuum, at 0 K, with the film strained to the substrate. Indices are on the axes of each space group's standard setting. Each crystal was relaxed beforehand in r²SCAN+rVV10 in VASP. The learned potential PET-MAD ranked its faces and endings, and with D3 chose the arrangement, and but for magnetic metals and some other magnets set the film's thinning and inner displacements and each slab's far face, which DFT holds as they are. r²SCAN+rVV10 in our DFT code (PAW, 480 eV, dipole correction) relaxed up to 6 Å on each side of the interface, and the same atoms of each slab alone, for up to three pairs of endings. The values are those of the pair with the highest work of separation less the cost of its two cuts, which is the potential's less what the bare slabs gain in DFT. Band edges are those of the unstrained bulk crystals in HSE06, plus any spin–orbit shift from r²SCAN in VASP, lined up by the atoms' potentials in each slab's middle, and followed to the interface along any field there.", "check_against_measurements": {"summary": "The barriers were compared with published measurements on 249 pairs, whatever face was measured and with a pair's two barriers related by its measured gap, and were 0.45 eV off for electrons and 0.53 for holes (root mean square), with the largest misses on wide gaps. Their differences between two substrates under one metal beat predicting none, though for electrons only narrowly without the gaps of over 5 eV, but those between two metals on one substrate didn't: they were 0.44 eV off against 0.38, though 70% of those measured at 0.2 eV or more had the right sign. The works were compared with those of 62 pairs, mostly from liquid drops on ceramics or glass and then raised by 28% (the median by which the solid metals' calculated surface energies exceed their liquids' measured surface tensions), and were 0.76 J/m² too high on average, most of all on nitrides, SiC and diamond, and their differences were worse than predicting none (1.04 against 0.54 J/m²). The dipole is unchecked. Where two metals' barriers were calculated to differ by 0.65 eV or more, the measured difference was typically a third of that, so a ranking of metals is the calculation's, and may not hold in real contacts. The 25 electron barriers that were calculated at 0.6 eV or less, with 1.5 eV or more for holes, were 0.5 eV too low on average. About a fifth of the library was added after this comparison: most of its magnets, ordered alloys and semimetals, every crystal of over 24 atoms, and those with Pr, Nd or a noble gas. Eleven electron barriers with those metals, seven of them Cr's, were then 0.77 eV off, or 0.43 without Cr on BN, which was 2.2 eV too low. Three more were stopped unfinished.", "properties": {"electron barrier": {"bar": "missed, with an error in a change of substrate of 0.63 eV, against a bar of 0.40 and 1.31 for predicting no change", "least_change_taken_as_resolved": "0.65 eV"}, "hole barrier": {"bar": "missed, with an error in a change of substrate of 0.80 eV, against a bar of 0.40 and 1.71 for predicting no change", "least_change_taken_as_resolved": "0.8 eV"}}, "failed": {"a barrier's change between two metals on one substrate": "an error of 0.44 eV, against a bar of 0.40 and 0.38 for predicting no change", "work of separation": "an error in a change of 1.04 J/m², against a bar of 0.45 and 0.54 for predicting no change"}}, "known_limit": "Against measurements of liquid metals on crystals with a gap, this method's works of separation did worse than predicting no change. They are those of ideal, clean faces, and can be many times the measured ones, above all on diamond, SiC and nitrides. Our DFT code often warns that a k-mesh, which is shifted off Γ, lacks the crystal's symmetry. For 107 bulk crystals with that warning, the HSE06 gaps were within 0.1 eV of VASP's. Its effect on the slabs is untested.", "warnings": ["Nothing tests how far the two crystals would react in time, or whether this interface could be grown. Other faces, endings or oxygen contents can give very different values."], "caution": "Some of these results are doubtful; see the notes after them.", "substrate": {"formula": "MgO", "space_group": "Fm-3m", "lattice_lengths_A": [4.185, 4.185, 4.185], "face": "(100)", "cells_in_the_ending": 1, "outer_planes_before_relaxing": "MgO, MgO at 2.1 Å", "on_the_relaxed_bare_face": "each element's outermost atom lies at a depth of 0.0 Å for O and 0.0 Å for Mg", "hse06_gap_eV": 6.69, "r2scan_rvv10_gap_without_spin_orbit_coupling_eV": 5.78, "spin_orbit_coupling_included": false, "bare_ionisation_energy_eV": 6.3, "bare_electron_affinity_eV": -0.39}, "film": {"formula": "Pt3Ge", "space_group": "I4/mcm", "lattice_lengths_A": [5.519, 5.519, 7.98], "face": "(211)", "cells_in_the_ending": 1, "outer_planes_before_relaxing": "Pt₂Ge, Pt at 0.4 Å, Pt₂ at 0.9 Å, PtGe at 1.2 Å", "on_the_relaxed_bare_face": "each element's outermost atom lies at a depth of 0.0 Å for Ge and 0.4 Å for Pt", "note": "The lattice lengths are the unstrained crystal's, and the bare levels the strained film's.", "bare_work_function_eV": 5.25}, "fit": "2 cells of Pt₃Ge(211) on 11 of MgO(100), with [1-31] along [01-2], in 96.3 Å² and 278 atoms; the film is strained by −2.2% and −4.4% in the plane and +6.8% along its normal", "values": {"electron_barrier_eV": 3.85, "hole_barrier_eV": 2.84, "work_of_separation_J_per_m2": 0.94, "shortest_distance_across_A": 1.95, "interface_dipole_eV": 1.79}, "standard_errors": {}, "definitions": {"electron_barrier_eV": "The substrate's conduction edge less the Fermi level.", "hole_barrier_eV": "The Fermi level less the substrate's valence edge.", "work_of_separation_J_per_m2": "The energy to part the interface into two relaxed slabs, with the film still strained.", "shortest_distance_across_A": "The shortest distance between an atom of the substrate and one of the film.", "interface_dipole_eV": "How far joining raises the film's levels against the substrate's, from where a common vacuum level puts them."}, "search": ["the learned potential PET-MAD, with D3's dispersion, relaxed 32 placings, and has a work of separation of 1.22 J/m² for this one", "MgO ends, before relaxing and in one cell of its face, in MgO, MgO at 2.1 Å", "Pt₃Ge ends, before relaxing and in one cell of its face, in Pt₂Ge, Pt at 0.4 Å, Pt₂ at 0.9 Å, PtGe at 1.2 Å"], "other_endings": [], "bonding": "shortest distance across 1.95 Å (Ge–O, the film's atom first); contacts within 1.17 times their covalent radii and 0.7 Å of both atoms' shortest: Ge–O 2.1 per nm² at 1.95–1.97 Å, Pt–Mg 9.3 per nm² at 2.80–3.17 Å", "structure": {"cell_A": [[2.959, 8.877, 0.0], [-8.877, 5.918, 0.0], [0.0, 0.0, 44.8]], "symbols": "Mg O Mg O Mg O Mg O Mg O Mg O Mg O Mg O Mg O Mg O Mg O Mg O Mg O Mg O Mg O Mg O Mg O Mg O Mg O Mg O Mg O Mg O Mg O Mg O Mg O Mg O Mg O Mg O Mg O Mg O Mg O Mg O Mg O Mg O Mg O Mg O Mg O Mg O Mg O Mg O Mg O Mg O Mg O Mg O Mg O Mg O Mg O Mg O Mg O Mg O Mg O Mg O Mg O Mg O Mg O Mg O Mg O Mg O Mg O Mg O Mg O Mg O Mg O Mg O Mg O Mg O Mg O Mg O Mg O Mg O Mg O Mg O Mg O Mg O Mg O Mg O Mg O Mg O Mg O Mg O Mg O Mg O Mg O Mg O Mg O Mg O Mg O Mg O Mg O Mg O Mg O Mg O Mg O Mg O Mg O Mg O Mg O Mg O Mg O Pt Ge Pt Pt Pt Pt Pt Ge Pt Ge Pt Pt Pt Pt Pt Ge Pt Ge Pt Pt Pt Pt Pt Ge Pt Ge Pt Pt Pt Pt Pt Ge Pt Ge Pt Pt Pt Pt Pt Ge Pt Ge Pt Pt Pt Pt Pt Ge Pt Ge Pt Pt Pt Pt Pt Ge Pt Ge Pt Pt Pt Pt Pt Ge Pt Ge Pt Pt Pt Pt Pt Ge Pt Ge Pt Pt Pt Pt Pt Ge", "substrate_atoms": 198, "positions_from_the_learned_potential_A": [[-5.92, 5.92, 7.24], [-4.44, 7.4, 7.22], [-4.44, 7.4, 9.33], [-5.92, 5.92, 9.35], [-2.96, 8.88, 11.42], [-4.44, 7.4, 11.44], [-4.44, 7.4, 13.52], [-5.92, 8.88, 13.52], [-5.92, 5.92, 15.61], [-4.44, 7.4, 15.61], [-4.44, 7.4, 17.71], [-2.96, 5.92, 17.71], [-5.91, 5.92, 19.81], [-4.43, 7.39, 19.78], [-4.43, 7.39, 21.93], [-5.9, 5.9, 21.87], [-5.98, 5.96, 24.01], [-4.46, 7.37, 23.97], [-5.92, 8.88, 7.24], [-4.44, 10.36, 7.22], [-4.44, 10.36, 9.33], [-5.92, 8.88, 9.35], [-2.96, 11.84, 11.42], [-4.44, 10.36, 11.44], [-4.44, 10.36, 13.52], [-5.92, 11.84, 13.52], [-5.92, 8.88, 15.61], [-4.44, 10.36, 15.61], [-4.44, 10.36, 17.71], [-2.96, 8.88, 17.71], [-5.91, 8.87, 19.81], [-4.43, 10.36, 19.77], [-4.45, 10.35, 21.9], [-5.91, 8.87, 21.84], [-5.92, 8.88, 24.05], [-4.46, 10.34, 23.94], [-5.92, 11.84, 7.24], [-4.44, 13.32, 7.22], [-4.44, 13.32, 9.33], [-5.92, 11.84, 9.35], [-5.92, 5.92, 11.42], [-4.44, 13.32, 11.44], [-4.44, 13.32, 13.52], [0.0, 0.0, 13.52], [-5.92, 11.84, 15.61], [-4.44, 13.32, 15.61], [-4.44, 13.32, 17.71], [-2.96, 11.84, 17.71], [-5.92, 11.84, 19.8], [-4.43, 13.32, 19.77], [-4.43, 13.29, 21.88], [-5.91, 11.84, 21.83], [-5.95, 11.85, 24.07], [-4.43, 13.29, 23.89], [-2.96, 2.96, 7.24], [-1.48, 4.44, 7.22], [-1.48, 4.44, 9.33], [-2.96, 2.96, 9.35], [-0.0, 5.92, 11.42], [-1.48, 4.44, 11.44], [-1.48, 4.44, 13.52], [-2.96, 5.92, 13.52], [-2.96, 2.96, 15.61], [-1.48, 4.44, 15.61], [-1.48, 4.44, 17.71], [-0.0, 2.96, 17.71], [-2.96, 2.96, 19.82], [-1.49, 4.44, 19.78], [-1.49, 4.46, 21.92], [-2.96, 2.96, 21.93], [-2.95, 2.96, 24.07], [-1.49, 4.45, 23.94], [-2.96, 5.92, 7.24], [-1.48, 7.4, 7.22], [-1.48, 7.4, 9.33], [-2.96, 5.92, 9.35], [-0.0, 8.88, 11.42], [-1.48, 7.4, 11.44], [-1.48, 7.4, 13.52], [-2.96, 8.88, 13.52], [-2.96, 5.92, 15.61], [-1.48, 7.4, 15.61], [-1.48, 7.4, 17.71], [-0.0, 5.92, 17.71], [-2.96, 5.92, 19.82], [-1.48, 7.4, 19.79], [-1.49, 7.4, 21.93], [-2.98, 5.9, 21.9], [-2.94, 5.96, 24.21], [-1.47, 7.39, 24.01], [-2.96, 8.88, 7.24], [-1.48, 10.36, 7.22], [-1.48, 10.36, 9.33], [-2.96, 8.88, 9.35], [-2.96, 2.96, 11.42], [-1.48, 10.36, 11.44], [-1.48, 10.36, 13.52], [-2.96, 11.84, 13.52], [-2.96, 8.88, 15.61], [-1.48, 10.36, 15.61], [-1.48, 10.36, 17.71], [-0.0, 8.88, 17.71], [-2.96, 8.88, 19.82], [-1.47, 10.36, 19.79], [-1.48, 10.34, 21.95], [-2.95, 8.87, 21.89], [-2.97, 8.89, 24.11], [-1.46, 10.36, 23.98], [-2.96, 11.84, 7.24], [-4.44, 4.44, 7.22], [-4.44, 4.44, 9.33], [-2.96, 11.84, 9.35], [-2.96, 5.92, 11.42], [-4.44, 4.44, 11.44], [-4.44, 4.44, 13.52], [-5.92, 5.92, 13.52], [-2.96, 11.84, 15.61], [-4.44, 4.44, 15.61], [-4.44, 4.44, 17.71], [-2.96, 2.96, 17.71], [-2.95, 11.83, 19.82], [-4.43, 4.43, 19.79], [-4.44, 4.44, 21.9], [-2.94, 11.83, 21.89], [-3.06, 11.76, 24.07], [-4.53, 4.43, 24.21], [2.96, 8.88, 7.24], [-7.4, 7.4, 7.22], [-7.4, 7.4, 9.33], [2.96, 8.88, 9.35], [-5.92, 8.88, 11.42], [-7.4, 7.4, 11.44], [-7.4, 7.4, 13.52], [0.0, 2.96, 13.52], [0.0, 0.0, 15.61], [-7.4, 7.4, 15.61], [-7.4, 7.4, 17.71], [-5.92, 5.92, 17.71], [2.96, 8.88, 19.81], [-7.4, 7.4, 19.77], [-7.38, 7.41, 21.87], [-0.0, 0.02, 21.86], [-5.84, 14.71, 23.95], [-7.38, 7.41, 23.89], [-0.0, 2.96, 7.24], [1.48, 4.44, 7.22], [1.48, 4.44, 9.33], [-0.0, 2.96, 9.35], [-5.92, 11.84, 11.42], [1.48, 4.44, 11.44], [1.48, 4.44, 13.52], [0.0, 5.92, 13.52], [0.0, 2.96, 15.61], [1.48, 4.44, 15.61], [1.48, 4.44, 17.71], [-5.92, 8.88, 17.71], [-0.01, 2.96, 19.81], [1.48, 4.44, 19.77], [-7.38, 10.37, 21.86], [-0.02, 2.96, 21.86], [0.1, 3.06, 23.97], [-7.37, 10.37, 23.85], [-0.0, 5.92, 7.24], [1.48, 7.4, 7.22], [1.48, 7.4, 9.33], [-0.0, 5.92, 9.35], [2.96, 8.88, 11.42], [1.48, 7.4, 11.44], [1.48, 7.4, 13.52], [0.0, 8.88, 13.52], [0.0, 5.92, 15.61], [1.48, 7.4, 15.61], [1.48, 7.4, 17.71], [-5.92, 11.84, 17.71], [-0.01, 5.92, 19.81], [1.48, 7.4, 19.77], [1.47, 7.4, 21.9], [-0.01, 5.94, 21.86], [0.02, 5.91, 24.01], [1.49, 7.43, 23.93], [-0.0, 8.88, 7.24], [-1.48, 1.48, 7.22], [-1.48, 1.48, 9.33], [-0.0, 8.88, 9.35], [-0.0, 2.96, 11.42], [-1.48, 1.48, 11.44], [-1.48, 1.48, 13.52], [-2.96, 2.96, 13.52], [0.0, 8.88, 15.61], [-1.48, 1.48, 15.61], [-1.48, 1.48, 17.71], [2.96, 8.88, 17.71], [-0.0, 8.88, 19.83], [-1.48, 1.49, 19.78], [-1.47, 1.48, 21.9], [0.01, 8.9, 21.9], [-0.01, 8.84, 24.17], [-1.37, 1.48, 24.12], [-3.8, 3.14, 37.21], [-0.03, 6.18, 37.58], [-2.31, 7.14, 37.21], [-1.52, 1.8, 37.34], [-2.38, 9.8, 36.68], [-1.44, 4.5, 36.49], [-0.02, 8.52, 36.42], [-3.88, 5.48, 36.33], [-3.61, 7.91, 34.93], [0.04, 10.78, 35.32], [-2.23, 11.96, 34.82], [-1.18, 6.68, 34.74], [-5.41, 5.81, 34.25], [-1.44, 9.37, 33.9], [-2.98, 4.63, 33.97], [-3.68, 10.45, 33.57], [0.9, 9.86, 32.47], [-2.84, 6.85, 32.82], [-0.61, 5.02, 32.45], [-4.06, 2.73, 32.25], [-0.88, 7.73, 31.68], [-4.32, 5.41, 31.45], [-2.9, 9.44, 31.42], [-2.12, 3.59, 31.14], [-2.01, 5.76, 29.97], [-2.75, 11.72, 30.34], [-0.59, 9.97, 30.0], [-3.95, 7.58, 29.68], [-3.89, 3.81, 29.17], [0.03, 7.32, 29.06], [-1.36, 2.55, 29.11], [-2.08, 8.59, 28.52], [-2.08, 10.83, 27.42], [-1.09, 5.14, 27.63], [-3.47, 5.92, 27.35], [0.3, 9.46, 27.29], [-3.88, 8.54, 26.79], [-2.55, 3.27, 26.81], [-1.38, 7.47, 26.47], [-4.73, 4.23, 26.24], [-8.24, 6.1, 37.21], [-4.47, 9.13, 37.58], [-6.75, 10.1, 37.21], [-5.96, 4.76, 37.34], [2.06, 6.84, 36.68], [-5.88, 7.46, 36.49], [-4.46, 11.48, 36.42], [0.56, 2.52, 36.33], [0.83, 4.95, 34.93], [-4.4, 13.73, 35.32], [2.21, 9.0, 34.82], [-5.62, 9.64, 34.74], [-0.97, 2.85, 34.25], [-5.88, 12.33, 33.9], [-7.42, 7.58, 33.97], [0.76, 7.49, 33.57], [-3.54, 12.82, 32.47], [-7.27, 9.81, 32.82], [-5.05, 7.98, 32.45], [-8.5, 5.69, 32.25], [-5.32, 10.69, 31.68], [0.12, 2.46, 31.53], [1.57, 6.54, 31.36], [-6.5, 6.46, 31.04], [-6.38, 8.78, 29.98], [1.64, 8.83, 30.26], [-4.84, 12.94, 29.97], [0.47, 4.61, 29.64], [-8.19, 6.83, 29.27], [-4.25, 10.29, 29.06], [-5.79, 5.71, 28.69], [-6.43, 11.48, 28.66], [2.42, 7.86, 27.82], [-6.16, 8.16, 27.58], [0.53, 3.29, 26.83], [-4.01, 12.73, 26.98], [0.92, 6.02, 26.61], [-7.65, 6.46, 26.59], [-5.65, 10.55, 26.6], [-0.94, 1.51, 26.05]], "relaxed_positions_A": [[-5.92, 5.92, 7.24], [-4.44, 7.4, 7.22], [-4.44, 7.4, 9.33], [-5.92, 5.92, 9.35], [-2.96, 8.88, 11.42], [-4.44, 7.4, 11.44], [-4.44, 7.4, 13.52], [-5.92, 8.88, 13.52], [-5.92, 5.92, 15.61], [-4.44, 7.4, 15.61], [-4.44, 7.4, 17.71], [-2.96, 5.92, 17.71], [-5.92, 5.92, 19.8], [-4.43, 7.39, 19.81], [-4.43, 7.4, 21.93], [-5.9, 5.89, 21.91], [-5.97, 5.96, 23.99], [-4.46, 7.37, 23.99], [-5.92, 8.88, 7.24], [-4.44, 10.36, 7.22], [-4.44, 10.36, 9.33], [-5.92, 8.88, 9.35], [-2.96, 11.84, 11.42], [-4.44, 10.36, 11.44], [-4.44, 10.36, 13.52], [-5.92, 11.84, 13.52], [-5.92, 8.88, 15.61], [-4.44, 10.36, 15.61], [-4.44, 10.36, 17.71], [-2.96, 8.88, 17.71], [-5.91, 8.87, 19.81], [-4.43, 10.35, 19.8], [-4.45, 10.34, 21.91], [-5.92, 8.86, 21.88], [-5.91, 8.88, 24.03], [-4.47, 10.34, 23.97], [-5.92, 11.84, 7.24], [-4.44, 13.32, 7.22], [-4.44, 13.32, 9.33], [-5.92, 11.84, 9.35], [-5.92, 5.92, 11.42], [-4.44, 13.32, 11.44], [-4.44, 13.32, 13.52], [0.0, 0.0, 13.52], [-5.92, 11.84, 15.61], [-4.44, 13.32, 15.61], [-4.44, 13.32, 17.71], [-2.96, 11.84, 17.71], [-5.92, 11.84, 19.8], [-4.43, 13.32, 19.8], [-4.44, 13.29, 21.89], [-5.92, 11.84, 21.87], [-5.95, 11.84, 24.06], [-4.43, 13.29, 23.92], [-2.96, 2.96, 7.24], [-1.48, 4.44, 7.22], [-1.48, 4.44, 9.33], [-2.96, 2.96, 9.35], [-0.0, 5.92, 11.42], [-1.48, 4.44, 11.44], [-1.48, 4.44, 13.52], [-2.96, 5.92, 13.52], [-2.96, 2.96, 15.61], [-1.48, 4.44, 15.61], [-1.48, 4.44, 17.71], [0.0, 2.96, 17.71], [-2.96, 2.96, 19.81], [-1.49, 4.44, 19.81], [-1.49, 4.45, 21.94], [-2.96, 2.96, 21.97], [-2.96, 2.96, 24.09], [-1.5, 4.45, 23.99], [-2.96, 5.92, 7.24], [-1.48, 7.4, 7.22], [-1.48, 7.4, 9.33], [-2.96, 5.92, 9.35], [-0.0, 8.88, 11.42], [-1.48, 7.4, 11.44], [-1.48, 7.4, 13.52], [-2.96, 8.88, 13.52], [-2.96, 5.92, 15.61], [-1.48, 7.4, 15.61], [-1.48, 7.4, 17.71], [0.0, 5.92, 17.71], [-2.96, 5.92, 19.81], [-1.48, 7.4, 19.82], [-1.49, 7.4, 21.93], [-2.98, 5.9, 21.95], [-2.94, 5.97, 24.16], [-1.47, 7.4, 24.07], [-2.96, 8.88, 7.24], [-1.48, 10.36, 7.22], [-1.48, 10.36, 9.33], [-2.96, 8.88, 9.35], [-2.96, 2.96, 11.42], [-1.48, 10.36, 11.44], [-1.48, 10.36, 13.52], [-2.96, 11.84, 13.52], [-2.96, 8.88, 15.61], [-1.48, 10.36, 15.61], [-1.48, 10.36, 17.71], [0.0, 8.88, 17.71], [-2.96, 8.88, 19.82], [-1.47, 10.36, 19.82], [-1.48, 10.35, 21.95], [-2.95, 8.87, 21.92], [-2.98, 8.89, 24.11], [-1.46, 10.37, 24.01], [-2.96, 11.84, 7.24], [-4.44, 4.44, 7.22], [-4.44, 4.44, 9.33], [-2.96, 11.84, 9.35], [-2.96, 5.92, 11.42], [-4.44, 4.44, 11.44], [-4.44, 4.44, 13.52], [-5.92, 5.92, 13.52], [-2.96, 11.84, 15.61], [-4.44, 4.44, 15.61], [-4.44, 4.44, 17.71], [-2.96, 2.96, 17.71], [-2.96, 11.82, 19.81], [-4.43, 4.43, 19.81], [-4.44, 4.43, 21.86], [-2.93, 11.84, 21.92], [-3.06, 11.76, 24.04], [-4.54, 4.43, 24.34], [2.96, 8.88, 7.24], [-7.4, 7.4, 7.22], [-7.4, 7.4, 9.33], [2.96, 8.88, 9.35], [-5.92, 8.88, 11.42], [-7.4, 7.4, 11.44], [-7.4, 7.4, 13.52], [0.0, 2.96, 13.52], [0.0, 0.0, 15.61], [-7.4, 7.4, 15.61], [-7.4, 7.4, 17.71], [-5.92, 5.92, 17.71], [2.96, 8.88, 19.8], [-7.4, 7.39, 19.8], [-7.39, 7.4, 21.89], [-0.0, 0.02, 21.9], [-5.86, 14.7, 23.97], [-7.39, 7.4, 23.99], [-0.0, 2.96, 7.24], [1.48, 4.44, 7.22], [1.48, 4.44, 9.33], [-0.0, 2.96, 9.35], [-5.92, 11.84, 11.42], [1.48, 4.44, 11.44], [1.48, 4.44, 13.52], [0.0, 5.92, 13.52], [0.0, 2.96, 15.61], [1.48, 4.44, 15.61], [1.48, 4.44, 17.71], [-5.92, 8.88, 17.71], [-0.0, 2.96, 19.81], [1.47, 4.44, 19.8], [-7.38, 10.37, 21.88], [-0.02, 2.95, 21.91], [0.08, 3.07, 24.0], [-7.38, 10.37, 23.9], [-0.0, 5.92, 7.24], [1.48, 7.4, 7.22], [1.48, 7.4, 9.33], [-0.0, 5.92, 9.35], [2.96, 8.88, 11.42], [1.48, 7.4, 11.44], [1.48, 7.4, 13.52], [0.0, 8.88, 13.52], [0.0, 5.92, 15.61], [1.48, 7.4, 15.61], [1.48, 7.4, 17.71], [-5.92, 11.84, 17.71], [-0.01, 5.92, 19.81], [1.47, 7.41, 19.8], [1.47, 7.4, 21.91], [-0.02, 5.93, 21.9], [0.03, 5.91, 24.02], [1.49, 7.43, 23.96], [-0.0, 8.88, 7.24], [-1.48, 1.48, 7.22], [-1.48, 1.48, 9.33], [-0.0, 8.88, 9.35], [-0.0, 2.96, 11.42], [-1.48, 1.48, 11.44], [-1.48, 1.48, 13.52], [-2.96, 2.96, 13.52], [0.0, 8.88, 15.61], [-1.48, 1.48, 15.61], [-1.48, 1.48, 17.71], [2.96, 8.88, 17.71], [-0.0, 8.88, 19.82], [-1.48, 1.49, 19.81], [-1.47, 1.48, 21.88], [0.02, 8.9, 21.95], [-0.02, 8.85, 24.13], [-1.37, 1.49, 24.23], [-3.84, 3.22, 37.26], [-0.07, 6.26, 37.63], [-2.35, 7.22, 37.26], [-1.56, 1.88, 37.39], [-2.41, 9.88, 36.72], [-1.48, 4.58, 36.54], [-0.06, 8.6, 36.46], [-3.92, 5.55, 36.38], [-3.65, 7.99, 34.98], [-0.0, 10.86, 35.37], [-2.27, 12.04, 34.87], [-1.21, 6.76, 34.79], [-5.45, 5.89, 34.3], [-1.48, 9.45, 33.95], [-3.01, 4.71, 34.02], [-3.72, 10.53, 33.62], [0.86, 9.94, 32.52], [-2.87, 6.93, 32.87], [-0.65, 5.1, 32.5], [-4.09, 2.81, 32.3], [-0.92, 7.81, 31.73], [-4.39, 5.48, 31.54], [-2.94, 9.52, 31.45], [-2.12, 3.64, 31.22], [-2.06, 5.88, 30.09], [-2.78, 11.82, 30.36], [-0.62, 10.03, 30.06], [-4.05, 7.63, 29.72], [-3.84, 3.91, 29.3], [0.02, 7.36, 29.12], [-1.39, 2.54, 29.16], [-2.09, 8.57, 28.63], [-2.06, 10.91, 27.63], [-1.09, 5.22, 27.65], [-3.45, 5.97, 27.39], [0.28, 9.53, 27.36], [-3.77, 8.65, 26.86], [-2.59, 3.32, 26.89], [-1.32, 7.51, 26.53], [-4.76, 4.28, 26.29], [-8.27, 6.18, 37.26], [-4.51, 9.21, 37.63], [-6.79, 10.18, 37.26], [-6.0, 4.84, 37.39], [2.02, 6.92, 36.72], [-5.92, 7.54, 36.54], [-4.5, 11.56, 36.46], [0.52, 2.6, 36.38], [0.79, 5.03, 34.98], [-4.44, 13.81, 35.37], [2.17, 9.08, 34.87], [-5.65, 9.72, 34.79], [-1.01, 2.93, 34.3], [-5.91, 12.41, 33.95], [-7.45, 7.66, 34.02], [0.72, 7.57, 33.62], [-3.57, 12.9, 32.52], [-7.31, 9.89, 32.87], [-5.09, 8.06, 32.5], [-8.53, 5.77, 32.3], [-5.36, 10.77, 31.73], [0.11, 2.49, 31.56], [1.54, 6.62, 31.39], [-6.53, 6.54, 31.1], [-6.45, 8.89, 30.04], [1.65, 8.93, 30.29], [-4.88, 13.03, 30.01], [0.36, 4.67, 29.71], [-8.15, 6.9, 29.26], [-4.3, 10.35, 29.13], [-5.79, 5.72, 28.7], [-6.49, 11.51, 28.76], [2.41, 7.92, 27.84], [-6.05, 8.14, 27.64], [0.52, 3.27, 27.14], [-4.03, 12.72, 27.1], [0.97, 6.03, 26.66], [-7.62, 6.5, 26.6], [-5.67, 10.54, 26.68], [-0.94, 1.55, 26.13]], "largest_force_eV_per_A": 0.052}, "notes_on_the_results": {"warnings": ["In the joined cell, through much of the slab of Pt₃Ge, some distances between neighbours have changed by about 0.4 Å beyond any strain, so it may no longer have the structure that is named."]}, "run_times": ["structure search with the learned potential PET-MAD and D3 (278 atoms): 437 s on 16 vCPUs (AMD EPYC).", "r²SCAN+rVV10 potentials and edges of a bulk crystal in our DFT code (2 atoms): 6 s on 16 vCPUs (Intel Xeon).", "HSE06 band edges of a bulk crystal in our DFT code (2 atoms): 4 s on 16 vCPUs (AMD EPYC).", "r²SCAN+rVV10 relaxation of a slab in our DFT code, 3 runs (80 to 278 atoms): 88 to 3,598 s each on 16 vCPUs (AMD EPYC, Intel Xeon).", "r²SCAN+rVV10 single point of a slab in our DFT code (278 atoms): 389 s on 60 vCPUs (AMD EPYC).", "r²SCAN+rVV10 single point of a slab in our DFT code, 2 runs (80 to 198 atoms): 237 to 456 s each on 16 vCPUs (Intel Xeon)."]}